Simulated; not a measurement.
{"formula": "Y2CrIr3", "space_group": "R-3m", "property": "plasma frequency and Fermi velocity", "method": {"name": "r²SCAN", "program": "The DFT code and BoltzTraP2 26.3.1", "known_error": "In our tests on 28 metals, its plasma frequencies missed the measured ones by 13% in the median and were mostly too high, most of all in the magnets Fe and FeSn, at 1.7 and 2.6 times the measured."}, "notes": ["BoltzTraP2 interpolated the bands from 826 irreducible k-points. The sums over the Fermi surface are at 300 K, without spin–orbit coupling. The plasma frequency is Drude's, unscreened. All electrons are taken to have one mean free path λ, which isn't calculated. Correlations that make electrons heavier are left out.", "These are the figures of the magnetic order that is given, and can change much with that order.", "The remaining notes are on the crystal's structure and ground state.", "r²SCAN can give a metal moments that are too large, or that the real one lacks, and can choose the wrong order."], "structure": {"cell": {"a": 5.49, "c": 12.206}, "sites": [["Y", "6c", 0, 0, 0.3737], ["Cr", "3a", 0, 0, 0], ["Ir", "9d", 0.5, 0, 0.5]], "relaxed_in": "r²SCAN", "starting_structure": "a guess, made by putting other elements into another crystal's structure, and relaxing or resizing it with learned potentials"}, "values": {"plasma_frequency_eV": 2.44, "rms_fermi_velocity_1e5_m_per_s": 2.55, "resistivity_times_mean_free_path_1e-16_ohm_m2": 23.5, "lowest_plasma_frequency_eV": 2.36, "highest_plasma_frequency_eV": 2.58, "resistivity_times_mean_free_path_along_best_axis_1e-16_ohm_m2": 21.8, "resistivity_times_mean_free_path_along_worst_axis_1e-16_ohm_m2": 24.4}, "ground_state": {"method": "r²SCAN", "program": "dft", "energy_above_hull_meV_per_atom": 0, "magnetic_order": "antiferromagnetic"}, "notes_on_the_results": {"notes": ["The plasma frequency is 2.36 eV in the ab plane and 2.58 along c, with a root mean square of 2.44. On their own k-mesh, these sums have 0.62 states per eV and atom at the Fermi level.", "The resistivity times λ is 24.4 × 10⁻¹⁶ Ω m² in the ab plane and 21.8 along c, with a harmonic mean of 23.5."]}, "run_times": {"this_property": ["r²SCAN single point with band energies, 8 runs (12 atoms, 500 k-points, spin-polarised): from 22 s (bands at 48 k-points) to 54 s (bands at 320 k-points) on 16 vCPUs (AMD EPYC), summing to 5.2 min.", "BoltzTraP2, band interpolation and Boltzmann transport, 4 runs (12 atoms, 18 bands): from 4 s (48 irreducible k-points) to 8 s (826 irreducible k-points) on 4 vCPUs (AMD EPYC), summing to 22 s.", "Together these used 85 vCPU-minutes."]}}